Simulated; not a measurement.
{"subject": "Diffusion of F along the Σ11 (113)[1-10] symmetric tilt boundary of Rh (fcc)", "series": ["Solutes and the host's own atoms diffusing along the Σ11 (113)[1-10] symmetric tilt boundary of Rh (fcc), in which the moving element changes", "Diffusion of F along grain boundaries of Rh (fcc), in which the boundary changes", "Diffusion of F along the Σ11 (113)[1-10] symmetric tilt boundary of metals, in which the host changes"], "method": "Plane-wave PAW r²SCAN, at a cutoff of 570 eV, with no spin–orbit coupling, zero-point energy, tunnelling or entropy. The periodic cell has 168 sites and one defect, 8.9 Å from its images. Its size is fixed, as are the atoms at its second boundary, 13.9 Å away. The perfect crystal's cell has 108 sites, and meshes that are about as dense. A learned potential proposed the defect's forms and the hops between them, some of several atoms at once, within about 4.5 Å of the boundary. An optimiser of ours then relaxed on r²SCAN's forces the forms that might be lowest, and the forms and saddles of the lowest routes, aiming at 0.03 eV/Å, on 5 k-points and with a Gaussian smearing of 0.25 eV. Those runs had no spin. Hops in which atoms pass from site to site in a ring round the cell were left out. Each relaxed hop was traced from end to end, in steps that move no atom by more than about 1 Å, so a short one may have no points but its ends and its top. No frequencies were calculated. Each energy is a single point on 24 k-points, with a search for lower electronic states, extrapolated from a smearing of 0.15 eV. There the program solves a few k-points and interpolates to the rest, and the search's trials take a coarser mesh. The other methods are such single points on r²SCAN's deciding structures, on 24 k-points, scaled to their own volume of Rh: PBEsol (510 eV, lengths × 0.9943) and RPBE (510 eV, lengths × 1.0142). Lengths, charges and moments are r²SCAN's. A route is a chain of hops that carries F on without end, at least partly along the named direction, and its migration barrier is its highest point over that defect's lowest form. A guest and its vacancy or extra atom travel together, within about half the cell's width, so routes on which they part are left out. Each activation energy counts from the lowest state in its own cell, so where the boundary binds the mover it can have a higher one than the crystal and still carry more. An activation energy adds the cost of forming that defect from the lowest state of F in the same cell, with the host's atoms taken from or given to the perfect crystal.", "known_errors": "In random cases without a gap, a second search, twice as hard and on another potential, changed the easiest direction's value by 0.03 eV on average (2% of the mean value), and by over 0.1 eV in 4 of 32, and the other direction's by 0.02 eV on average (1% of the mean value), and by over 0.1 eV in 3 of 32. In tests, mostly of metals' grain boundaries, a new search in a cell of about twice the area changed the easiest direction's value by 0.15 eV on average (8% of the mean value), and by over 0.1 eV in 7 of 12, and the other direction's by 0.13 eV on average (6% of the mean value), and by over 0.1 eV in 3 of 11. One ordered boundary or interface at 0 K isn't a real one, which is more disordered and has many routes.", "lab_check": "This sort missed its lab check, of activation energies in metals. Differences between guests in one metal were off by 0.41 eV, or 148% of their measured size. Differences between metals' self-diffusion were off by 0.50 eV, or 54% of their measured size. Most guests' measurements are of the triple product, which includes segregation, and were compared with the route's top over the guest in the perfect crystal. The median of three of our higher-energy boundaries stood for a polycrystal. Each was taken in its easiest direction, though a real polycrystal needs the harder ones too.", "clean_boundary": {"method": "r²SCAN", "crystal": "fcc", "sigma": 11, "disorientation_deg": 50.48, "energy_J_m2": 0.515, "excess_volume_A": 0.12, "work_of_separation_J_m2": 4.86, "roomiest_hole_radius_A": 2.05, "roomiest_hole_radius_in_the_bulk_A": 1.9, "repeat_in_coincidence_cells": 1, "found_by": "A search of 3,020 trials on interatomic potentials, ranked by the learned PET-MAD, varied the grains' slide, the boundary's number of atoms and its repeat, at the crystal's composition. r²SCAN relaxed the lowest candidates, and this is the lowest of those that ended soundly, or the simplest that ties with it."}, "in_the_perfect_crystal": [{"defect": "F on a site", "searched": {"PET-MAD": {"starts": 5, "forms": 1}, "r²SCAN": {"forms": 1}}, "forms": [{"form": "A", "F": {"neighbours_A": {"Rh": [2.3, 2.32, 2.32]}, "next_atom_beyond_those_A": 2.74, "Voronoi_volume_A3": 13.7, "from_the_nearest_Rh_site_A": 0.54, "Bader_charge_e": -0.68}, "over_the_lowest_form_eV": {"r²SCAN": 0.0}}], "lowest_form_over_the_lowest_state_of_F_here_eV": {"r²SCAN": 0.0, "PBEsol": 0.0, "RPBE": 0.0}}, {"defect": "F in place of Rh, with one Rh vacancy", "searched": {"PET-MAD": {"starts": 24, "forms": 8, "paths": 136}, "r²SCAN": {"forms": 1, "paths": 1}}, "forms": [{"form": "A", "F": {"neighbours_A": {"Rh": [2.29, 2.3, 2.31, 2.32]}, "next_atom_beyond_those_A": 3.01, "Voronoi_volume_A3": 16.3, "from_the_nearest_Rh_site_A": 1.34, "Bader_charge_e": -0.68}, "emptiest_Rh_site_before_it_was_emptied": {"neighbours_A": {"Rh": [2.69, 2.69, 2.69, 2.69, 2.69, 2.69, 2.69, 2.69, 2.69, 2.69, 2.69, 2.69]}, "next_atom_beyond_those_A": 3.8, "Voronoi_volume_A3": 13.7}, "nearest_atom_to_that_site_now_A": 1.34, "F_to_that_A": 1.34, "over_the_lowest_form_eV": {"r²SCAN": 0.0}}], "lowest_form_over_the_lowest_state_of_F_here_eV": {"r²SCAN": 0.72, "PBEsol": 0.96, "RPBE": 0.68}, "main_hops": [{"hop": 1, "between_forms": ["A", "A"], "atoms_that_move_A": [["Rh", 2.65], ["F", 1.34]], "F_at_the_top": {"neighbours_A": {"Rh": [2.11, 2.43, 2.5, 2.51, 2.57, 2.66, 2.73, 2.77, 2.79]}, "next_atom_beyond_those_A": 2.96, "Voronoi_volume_A3": 12.9, "Bader_charge_e": -0.69}, "top_over_its_two_ends_eV": {"r²SCAN": [1.91, 1.91]}, "top_over_the_lowest_form_eV": {"r²SCAN": 1.91}}], "lowest_route_in_any_direction": {"hops_in_a_repeat": 2, "repeat_A": 2.69, "highest_hop": 1, "migration_barrier_eV": {"r²SCAN": 1.91, "PBEsol": 2.0, "RPBE": 1.81}}}, {"defect": "F as an interstitial", "searched": {"PET-MAD": {"starts": 23, "forms": 2, "paths": 8}, "r²SCAN": {"forms": 2, "paths": 1}}, "forms": [{"form": "A", "F": {"neighbours_A": {"Rh": [1.99, 1.99, 1.99, 1.99]}, "next_atom_beyond_those_A": 3.15, "Voronoi_volume_A3": 11.0, "Bader_charge_e": -0.65}, "over_the_lowest_form_eV": {"r²SCAN": 0.0}}, {"form": "B", "F": {"neighbours_A": {"Rh": [2.13, 2.14, 2.14, 2.16, 2.16, 2.17]}, "next_atom_beyond_those_A": 3.24, "Voronoi_volume_A3": 9.9, "Bader_charge_e": -0.7}, "over_the_lowest_form_eV": {"r²SCAN": 1.04}}], "lowest_form_over_the_lowest_state_of_F_here_eV": {"r²SCAN": 1.42, "PBEsol": 1.62, "RPBE": 1.52}, "main_hops": [{"hop": 1, "between_forms": ["A", "B"], "atoms_that_move_A": [["F", 1.67]], "F_at_the_top": {"neighbours_A": {"Rh": [2.13, 2.14, 2.14, 2.16, 2.16, 2.17]}, "next_atom_beyond_those_A": 3.24, "Voronoi_volume_A3": 9.9, "Bader_charge_e": -0.7}, "top": "Its higher end, as no barrier was found between the two.", "top_over_its_two_ends_eV": {"r²SCAN": [1.04, 0.0]}, "top_over_the_lowest_form_eV": {"r²SCAN": 1.04}}], "lowest_route_in_any_direction": {"hops_in_a_repeat": 2, "repeat_A": 2.69, "highest_hop": 1, "migration_barrier_eV": {"r²SCAN": 1.04, "PBEsol": 0.84, "RPBE": 0.8}}}], "at_the_boundary": [{"defect": "F on a site", "searched": {"PET-MAD": {"starts": 20, "forms": 8}, "r²SCAN": {"forms": 2}}, "forms": [{"form": "A", "F": {"height_A": 0.79, "neighbours_A": {"Rh": [2.1, 2.2]}, "next_atom_beyond_those_A": 2.61, "Voronoi_volume_A3": 14.4, "from_the_nearest_Rh_site_A": 0.67, "Bader_charge_e": -0.68}, "over_the_lowest_form_eV": {"r²SCAN": 0.0}}], "lowest_form_over_the_lowest_state_of_F_here_eV": {"r²SCAN": 0.0, "PBEsol": 0.0, "RPBE": 0.0}}, {"defect": "F in place of Rh, with one Rh vacancy", "searched": {"PET-MAD": {"starts": 103, "forms": 66, "paths": 315}, "r²SCAN": {"forms": 6, "paths": 7}}, "forms": [{"form": "A", "F": {"height_A": 0.72, "neighbours_A": {"Rh": [2.2, 2.24, 2.24]}, "next_atom_beyond_those_A": 3.0, "Voronoi_volume_A3": 17.3, "from_the_nearest_Rh_site_A": 1.32, "Bader_charge_e": -0.68}, "emptiest_Rh_site_before_it_was_emptied": {"height_A": 0.0, "neighbours_A": {"Rh": [2.69, 2.69, 2.72, 2.72, 2.72, 2.72, 2.74, 2.74, 2.74, 2.74, 2.74, 2.74]}, "next_atom_beyond_those_A": 3.84, "Voronoi_volume_A3": 14.5}, "nearest_atom_to_that_site_now_A": 1.42, "F_to_that_A": 1.42, "over_the_lowest_form_eV": {"r²SCAN": 0.0}}, {"form": "B", "F": {"height_A": 1.43, "neighbours_A": {"Rh": [2.12, 2.13]}, "next_atom_beyond_those_A": 2.58, "Voronoi_volume_A3": 16.5, "from_the_nearest_Rh_site_A": 1.36, "Bader_charge_e": -0.67}, "emptiest_Rh_site_before_it_was_emptied": {"height_A": 1.27, "neighbours_A": {"Rh": [2.53, 2.65, 2.65, 2.65, 2.65, 2.66, 2.69, 2.69, 2.74, 2.74, 2.74]}, "next_atom_beyond_those_A": 3.69, "Voronoi_volume_A3": 14.1}, "nearest_atom_to_that_site_now_A": 1.36, "F_to_that_A": 1.36, "over_the_lowest_form_eV": {"r²SCAN": 0.08}}, {"form": "C", "F": {"height_A": 0.0, "neighbours_A": {"Rh": [2.06]}, "next_atom_beyond_those_A": 2.68, "Voronoi_volume_A3": 17.7, "from_the_nearest_Rh_site_A": 1.31, "Bader_charge_e": -0.67}, "emptiest_Rh_site_before_it_was_emptied": {"height_A": 1.27, "neighbours_A": {"Rh": [2.53, 2.65, 2.65, 2.65, 2.65, 2.66, 2.69, 2.69, 2.74, 2.74, 2.74]}, "next_atom_beyond_those_A": 3.69, "Voronoi_volume_A3": 14.1}, "nearest_atom_to_that_site_now_A": 1.31, "F_to_that_A": 1.31, "over_the_lowest_form_eV": {"r²SCAN": 0.14}}, {"form": "D", "F": {"height_A": 0.99, "neighbours_A": {"Rh": [2.21, 2.25, 2.44, 2.45]}, "next_atom_beyond_those_A": 2.95, "Voronoi_volume_A3": 17.0, "from_the_nearest_Rh_site_A": 1.24, "Bader_charge_e": -0.69}, "emptiest_Rh_site_before_it_was_emptied": {"height_A": 2.33, "neighbours_A": {"Rh": [2.65, 2.65, 2.66, 2.69, 2.69, 2.7, 2.7, 2.7, 2.71, 2.71, 2.72, 2.72]}, "next_atom_beyond_those_A": 3.78, "Voronoi_volume_A3": 13.8}, "nearest_atom_to_that_site_now_A": 1.49, "F_to_that_A": 1.49, "over_the_lowest_form_eV": {"r²SCAN": 0.43}}, {"form": "E", "F": {"height_A": 0.76, "neighbours_A": {"Rh": [2.11, 2.22, 2.44, 2.54, 2.62]}, "next_atom_beyond_those_A": 2.9, "Voronoi_volume_A3": 14.4, "from_the_nearest_Rh_site_A": 0.79, "Bader_charge_e": -0.68}, "emptiest_Rh_site_before_it_was_emptied": {"height_A": 1.27, "neighbours_A": {"Rh": [2.53, 2.65, 2.65, 2.65, 2.65, 2.66, 2.69, 2.69, 2.74, 2.74, 2.74]}, "next_atom_beyond_those_A": 3.69, "Voronoi_volume_A3": 14.1}, "nearest_atom_to_that_site_now_A": 2.41, "F_to_that_A": 2.96, "over_the_lowest_form_eV": {"r²SCAN": 0.76}}], "lowest_form_over_the_lowest_state_of_F_here_eV": {"r²SCAN": 0.85, "PBEsol": 1.07, "RPBE": 0.77}, "main_hops": [{"hop": 1, "between_forms": ["E", "E"], "atoms_that_move_A": [["F", 2.2]], "F_at_the_top": {"height_A": 0.76, "neighbours_A": {"Rh": [2.11, 2.22, 2.44, 2.54, 2.62]}, "next_atom_beyond_those_A": 2.9, "Voronoi_volume_A3": 14.4, "Bader_charge_e": -0.68}, "top": "Its higher end, as no barrier was found between the two.", "top_over_its_two_ends_eV": {"r²SCAN": [0.0, 0.0]}, "top_over_the_lowest_form_eV": {"r²SCAN": 0.76}}, {"hop": 2, "between_forms": ["E", "C"], "atoms_that_move_A": [["Rh", 2.68], ["F", 0.95]], "F_at_the_top": {"height_A": 0.1, "neighbours_A": {"Rh": [2.15, 2.27, 2.46, 2.46, 2.59]}, "next_atom_beyond_those_A": 2.94, "Voronoi_volume_A3": 15.3, "Bader_charge_e": -0.68, "moment_muB": 0.05}, "top_over_its_two_ends_eV": {"r²SCAN": [0.65, 1.27]}, "top_over_the_lowest_form_eV": {"r²SCAN": 1.41}}, {"hop": 3, "between_forms": ["A", "D"], "atoms_that_move_A": [["Rh", 2.6], ["F", 1.18]], "F_at_the_top": {"height_A": 0.16, "neighbours_A": {"Rh": [2.09, 2.34, 2.42, 2.51, 2.67]}, "next_atom_beyond_those_A": 2.78, "Voronoi_volume_A3": 13.5, "Bader_charge_e": -0.69}, "top_over_its_two_ends_eV": {"r²SCAN": [1.95, 1.53]}, "top_over_the_lowest_form_eV": {"r²SCAN": 1.95}}], "lowest_route_along_[1-10]": {"hops_in_a_repeat": 3, "repeat_A": {"[1-10]": 2.69, "[33-2]": 0.0}, "highest_hop": 2, "migration_barrier_eV": {"r²SCAN": 1.41, "PBEsol": 1.46, "RPBE": 1.34}}, "lowest_route_along_[33-2]": {"hops_in_a_repeat": 6, "repeat_A": {"[1-10]": 1.34, "[33-2]": 4.46}, "highest_hop": 3, "migration_barrier_eV": {"r²SCAN": 1.95, "PBEsol": 2.02, "RPBE": 1.86}}}, {"defect": "F as an interstitial", "searched": {"PET-MAD": {"starts": 62, "forms": 12, "paths": 71}, "r²SCAN": {"forms": 4, "paths": 5, "further_tops_looked_at": 4}}, "forms": [{"form": "A", "F": {"height_A": 0.0, "neighbours_A": {"Rh": [2.08, 2.11, 2.11, 2.11, 2.11]}, "next_atom_beyond_those_A": 3.14, "Voronoi_volume_A3": 11.0, "Bader_charge_e": -0.68}, "over_the_lowest_form_eV": {"r²SCAN": 0.0}}, {"form": "B", "F": {"height_A": 0.0, "neighbours_A": {"Rh": [2.21, 2.21, 2.21, 2.22, 2.23, 2.23]}, "next_atom_beyond_those_A": 2.66, "Voronoi_volume_A3": 10.1, "Bader_charge_e": -0.71}, "over_the_lowest_form_eV": {"r²SCAN": 0.23}}, {"form": "C", "F": {"height_A": 0.86, "neighbours_A": {"Rh": [1.98, 2.02, 2.02, 2.09]}, "next_atom_beyond_those_A": 2.8, "Voronoi_volume_A3": 11.4, "Bader_charge_e": -0.66}, "over_the_lowest_form_eV": {"r²SCAN": 0.4}}], "lowest_form_over_the_lowest_state_of_F_here_eV": {"r²SCAN": 1.22, "PBEsol": 1.33, "RPBE": 1.3}, "main_hops": [{"hop": 1, "between_forms": ["B", "B"], "atoms_that_move_A": [["F", 2.69]], "F_at_the_top": {"height_A": 0.0, "neighbours_A": {"Rh": [1.92, 1.93, 1.94]}, "next_atom_beyond_those_A": 2.91, "Voronoi_volume_A3": 12.0, "Bader_charge_e": -0.64}, "top_over_its_two_ends_eV": {"r²SCAN": [0.08, 0.08]}, "top_over_the_lowest_form_eV": {"r²SCAN": 0.31}}, {"hop": 2, "between_forms": ["B", "A"], "atoms_that_move_A": [["F", 1.36]], "F_at_the_top": {"height_A": 0.0, "neighbours_A": {"Rh": [2.09, 2.09, 2.09, 2.09]}, "next_atom_beyond_those_A": 2.56, "Voronoi_volume_A3": 10.2, "Bader_charge_e": -0.7}, "top_over_its_two_ends_eV": {"r²SCAN": [0.1, 0.33]}, "top_over_the_lowest_form_eV": {"r²SCAN": 0.33}}, {"hop": 3, "between_forms": ["B", "C"], "atoms_that_move_A": [["F", 1.96]], "F_at_the_top": {"height_A": 0.7, "neighbours_A": {"Rh": [1.96, 1.96, 1.99]}, "next_atom_beyond_those_A": 2.56, "Voronoi_volume_A3": 11.3, "Bader_charge_e": -0.67}, "top_over_its_two_ends_eV": {"r²SCAN": [0.41, 0.23]}, "top_over_the_lowest_form_eV": {"r²SCAN": 0.64}}, {"hop": 4, "between_forms": ["A", "C"], "atoms_that_move_A": [["F", 2.09]], "F_at_the_top": {"height_A": 0.01, "neighbours_A": {"Rh": [2.04, 2.18, 2.19]}, "next_atom_beyond_those_A": 2.45, "Voronoi_volume_A3": 12.2, "Bader_charge_e": -0.69}, "top_over_its_two_ends_eV": {"r²SCAN": [0.93, 0.53]}, "top_over_the_lowest_form_eV": {"r²SCAN": 0.93}}], "lowest_route_along_[1-10]": {"hops_in_a_repeat": 1, "repeat_A": {"[1-10]": 2.69, "[33-2]": 0.0}, "highest_hop": 1, "migration_barrier_eV": {"r²SCAN": 0.31, "PBEsol": 0.27, "RPBE": 0.21}}, "lowest_route_along_[33-2]": {"hops_in_a_repeat": 3, "repeat_A": {"[1-10]": 1.34, "[33-2]": 4.46}, "highest_hop": 4, "migration_barrier_eV": {"r²SCAN": 0.93, "PBEsol": 0.94, "RPBE": 0.71}}}], "result": {"in the perfect crystal": {"carried_in_r²SCAN_by": "F as an interstitial", "activation_energy_eV": {"r²SCAN": 2.46, "PBEsol": 2.47, "RPBE": 2.32}}, "along [1-10]": {"carried_in_r²SCAN_by": "F as an interstitial", "activation_energy_eV": {"r²SCAN": 1.52, "PBEsol": 1.6, "RPBE": 1.51}}, "along [33-2]": {"carried_in_r²SCAN_by": "F as an interstitial", "activation_energy_eV": {"r²SCAN": 2.15, "PBEsol": 2.27, "RPBE": 2.01}}, "segregation_energy_eV_negative_if_bound": {"r²SCAN": -0.81, "PBEsol": -0.79, "RPBE": -0.73}, "easiest_top_over_the_lowest_state_in_the_perfect_crystal_eV": {"r²SCAN": 0.71, "PBEsol": 0.81, "RPBE": 0.78}, "easiest_direction_less_the_perfect_crystal_eV": {"r²SCAN": -0.94, "PBEsol": -0.87, "RPBE": -0.81}, "agreement": "The methods agree on the sign. In r²SCAN, PBEsol and RPBE the activation energy is lower along the boundary. They span 0.13 eV, or 14% of the largest.", "with_the_segregation_energy_counted": {"about": "That difference plus the segregation energy is the change in the activation energy of the flux of F, while it's dilute and in equilibrium with the perfect crystal. A strongly bound one soon fills its sites, and then gains less.", "easiest_direction_less_the_perfect_crystal_eV": {"r²SCAN": -1.75, "PBEsol": -1.66, "RPBE": -1.54}, "agreement": "The methods agree on the sign. In r²SCAN, PBEsol and RPBE that flux has a lower activation energy along the boundary. They span 0.21 eV, or 12% of the largest."}, "log10_rates": {"about": "The common logarithm of (kT/h) exp(−E/kT), per second, with that activation energy as E. The prefactor is assumed, and entropies and correlation are left out, so it may be off by a few powers of ten.", "at_100_C": {"easiest direction": {"r²SCAN": -7.6, "PBEsol": -8.7, "RPBE": -7.5, "spread": 1.2}, "perfect crystal": {"r²SCAN": -20.3, "PBEsol": -20.5, "RPBE": -18.4, "spread": 2.1}}, "at_400_C": {"easiest direction": {"r²SCAN": 1.8, "PBEsol": 1.2, "RPBE": 1.8, "spread": 0.6}, "perfect crystal": {"r²SCAN": -5.3, "PBEsol": -5.3, "RPBE": -4.2, "spread": 1.1}}}}, "structures": {"of": "F as an interstitial, at the boundary, relaxed in r²SCAN", "cell_A": [[9.4061, 4.4566, 0.0], [0.0, 8.9132, 0.0], [0.0, 0.0, 27.7499]], "boundary_at_z_A": 13.87, "symbols": "Rh Rh Rh Rh Rh Rh Rh Rh Rh Rh Rh Rh Rh Rh Rh Rh Rh Rh Rh Rh Rh Rh Rh Rh Rh Rh Rh Rh Rh Rh Rh Rh Rh Rh Rh Rh Rh Rh Rh Rh Rh Rh Rh Rh Rh Rh Rh Rh Rh Rh Rh Rh Rh Rh Rh Rh Rh Rh Rh Rh Rh Rh Rh Rh Rh Rh Rh Rh Rh Rh Rh Rh Rh Rh Rh Rh Rh Rh Rh Rh Rh Rh Rh Rh Rh Rh Rh Rh Rh Rh Rh Rh Rh Rh Rh Rh Rh Rh Rh Rh Rh Rh Rh Rh Rh Rh Rh Rh Rh Rh Rh Rh Rh Rh Rh Rh Rh Rh Rh Rh Rh Rh Rh Rh Rh Rh Rh Rh Rh Rh Rh Rh Rh Rh Rh Rh Rh Rh Rh Rh Rh Rh Rh Rh Rh Rh Rh Rh Rh Rh Rh Rh Rh Rh Rh Rh Rh Rh Rh Rh Rh Rh Rh Rh Rh Rh Rh Rh F", "lowest_form_A": [[1.34, 3.24, 0.0], [2.69, 1.21, 1.27], [2.69, 1.21, 26.48], [2.69, 7.7, 0.0], [4.03, 5.67, 1.27], [4.03, 5.67, 26.48], [4.03, 12.15, 0.0], [5.38, 10.12, 1.27], [5.38, 10.12, 26.48], [5.38, 7.7, 0.0], [6.72, 5.67, 1.27], [6.72, 5.67, 26.48], [6.72, 12.15, 0.0], [8.06, 10.12, 1.27], [8.06, 10.12, 26.48], [8.06, 7.7, 0.0], [9.41, 5.67, 1.27], [9.41, 5.67, 26.48], [9.41, 12.15, 0.0], [10.75, 10.12, 1.27], [10.75, 10.12, 26.48], [2.69, 3.65, 2.32], [1.34, 1.63, 3.5], [1.34, 4.06, 4.64], [2.68, 2.03, 5.78], [1.35, 0.01, 6.92], [1.34, 2.44, 8.07], [2.69, 0.41, 9.22], [2.69, 2.82, 10.36], [1.35, 0.82, 11.54], [1.14, 3.31, 12.52], [2.68, 0.75, 13.87], [1.14, 3.31, 15.23], [1.35, 0.82, 16.21], [2.69, 2.82, 17.39], [2.69, 0.41, 18.53], [1.34, 2.44, 19.68], [1.34, 0.01, 20.83], [2.68, 2.03, 21.97], [1.34, 4.06, 23.11], [1.34, 1.63, 24.25], [2.69, 3.65, 25.43], [4.03, 8.11, 2.32], [2.69, 6.09, 3.5], [2.69, 8.51, 4.64], [4.03, 6.49, 5.78], [2.69, 4.46, 6.92], [2.69, 6.9, 8.07], [4.03, 4.87, 9.21], [4.04, 7.29, 10.34], [2.69, 5.23, 11.53], [2.68, 7.6, 12.56], [4.05, 5.68, 13.87], [2.68, 7.6, 15.19], [2.69, 5.23, 16.22], [4.04, 7.29, 17.41], [4.03, 4.87, 18.54], [2.69, 6.9, 19.68], [2.69, 4.46, 20.83], [4.03, 6.49, 21.97], [2.69, 8.52, 23.12], [2.69, 6.09, 24.25], [4.03, 8.11, 25.43], [5.37, 12.56, 2.32], [4.03, 10.54, 3.5], [4.03, 12.97, 4.64], [5.37, 10.94, 5.78], [4.03, 8.92, 6.92], [4.03, 11.35, 8.07], [5.37, 9.33, 9.2], [5.4, 11.76, 10.32], [4.03, 9.73, 11.54], [4.23, 12.22, 12.52], [5.37, 10.12, 13.87], [4.23, 12.23, 15.23], [4.03, 9.73, 16.21], [5.4, 11.76, 17.43], [5.37, 9.33, 18.55], [4.03, 11.36, 19.68], [4.03, 8.92, 20.83], [5.37, 10.94, 21.97], [4.03, 12.97, 23.11], [4.03, 10.54, 24.25], [5.37, 12.56, 25.43], [6.72, 8.11, 2.32], [5.37, 6.09, 3.5], [5.37, 8.51, 4.63], [6.71, 6.49, 5.77], [5.37, 4.47, 6.92], [5.37, 6.9, 8.06], [6.72, 4.88, 9.2], [6.71, 7.31, 10.34], [5.42, 5.31, 11.5], [5.38, 7.72, 12.6], [6.72, 5.68, 13.87], [5.38, 7.72, 15.15], [5.42, 5.31, 16.24], [6.71, 7.31, 17.42], [6.72, 4.88, 18.55], [5.37, 6.9, 19.69], [5.37, 4.47, 20.83], [6.71, 6.49, 21.98], [5.37, 8.51, 23.12], [5.37, 6.09, 24.25], [6.72, 8.11, 25.43], [8.06, 12.56, 2.32], [6.72, 10.54, 3.5], [6.72, 12.97, 4.63], [8.06, 10.94, 5.77], [6.72, 8.92, 6.92], [6.72, 11.36, 8.05], [8.06, 9.34, 9.2], [8.07, 11.76, 10.33], [6.7, 9.74, 11.53], [6.77, 12.18, 12.6], [8.06, 10.14, 13.87], [6.77, 12.18, 15.15], [6.7, 9.74, 16.22], [8.07, 11.76, 17.42], [8.06, 9.34, 18.55], [6.72, 11.36, 19.7], [6.72, 8.92, 20.83], [8.06, 10.94, 21.98], [6.72, 12.97, 23.12], [6.72, 10.54, 24.25], [8.06, 12.56, 25.43], [9.41, 8.11, 2.32], [8.06, 6.09, 3.5], [8.06, 8.51, 4.63], [9.4, 6.49, 5.78], [8.06, 4.46, 6.92], [8.06, 6.9, 8.05], [9.41, 4.88, 9.2], [9.37, 7.3, 10.32], [8.08, 5.29, 11.53], [8.01, 7.73, 12.6], [9.4, 5.66, 13.87], [8.01, 7.73, 15.15], [8.08, 5.29, 16.22], [9.37, 7.3, 17.43], [9.41, 4.88, 18.55], [8.06, 6.9, 19.7], [8.06, 4.46, 20.83], [9.4, 6.49, 21.97], [8.06, 8.51, 23.12], [8.06, 6.09, 24.25], [9.4, 8.1, 25.43], [10.75, 12.56, 2.32], [9.41, 10.54, 3.5], [9.41, 12.97, 4.63], [10.75, 10.95, 5.78], [9.41, 8.92, 6.92], [9.41, 11.36, 8.06], [10.75, 9.33, 9.21], [10.74, 11.74, 10.34], [9.36, 9.77, 11.51], [9.4, 12.18, 12.6], [10.72, 10.13, 13.87], [9.4, 12.18, 15.15], [9.36, 9.77, 16.24], [10.74, 11.75, 17.41], [10.75, 9.33, 18.54], [9.41, 11.36, 19.69], [9.41, 8.92, 20.83], [10.75, 10.95, 21.97], [9.41, 12.97, 23.12], [9.41, 10.54, 24.25], [10.75, 12.56, 25.43], [2.68, 2.83, 13.88]], "top_of_the_easiest_route_A": [[1.34, 3.24, 0.0], [2.69, 1.21, 1.27], [2.69, 1.21, 26.48], [2.69, 7.7, 0.0], [4.03, 5.67, 1.27], [4.03, 5.67, 26.48], [4.03, 12.15, 0.0], [5.38, 10.12, 1.27], [5.38, 10.12, 26.48], [5.38, 7.7, 0.0], [6.72, 5.67, 1.27], [6.72, 5.67, 26.48], [6.72, 12.15, 0.0], [8.06, 10.12, 1.27], [8.06, 10.12, 26.48], [8.06, 7.7, 0.0], [9.41, 5.67, 1.27], [9.41, 5.67, 26.48], [9.41, 12.15, 0.0], [10.75, 10.12, 1.27], [10.75, 10.12, 26.48], [2.69, 3.65, 2.32], [1.34, 1.63, 3.49], [1.34, 4.06, 4.63], [2.68, 2.03, 5.76], [1.34, 0.02, 6.92], [1.34, 2.45, 8.06], [2.69, 0.43, 9.21], [2.68, 2.86, 10.33], [1.33, 0.84, 11.54], [1.36, 3.29, 12.6], [2.68, 1.25, 13.87], [1.36, 3.29, 15.15], [1.33, 0.84, 16.21], [2.68, 2.86, 17.42], [2.69, 0.43, 18.54], [1.34, 2.45, 19.69], [1.34, 0.02, 20.83], [2.68, 2.03, 21.99], [1.34, 4.06, 23.12], [1.34, 1.63, 24.26], [2.69, 3.65, 25.43], [4.03, 8.11, 2.32], [2.69, 6.09, 3.49], [2.68, 8.51, 4.63], [4.03, 6.49, 5.77], [2.69, 4.47, 6.92], [2.69, 6.91, 8.06], [4.03, 4.88, 9.2], [4.02, 7.32, 10.34], [2.7, 5.3, 11.54], [2.66, 7.75, 12.6], [4.03, 5.74, 13.87], [2.66, 7.74, 15.15], [2.7, 5.3, 16.21], [4.02, 7.32, 17.41], [4.03, 4.88, 18.55], [2.69, 6.91, 19.69], [2.69, 4.47, 20.83], [4.03, 6.49, 21.98], [2.68, 8.52, 23.12], [2.69, 6.09, 24.26], [4.03, 8.11, 25.43], [5.37, 12.56, 2.32], [4.03, 10.55, 3.49], [4.03, 12.97, 4.63], [5.37, 10.95, 5.77], [4.03, 8.93, 6.91], [4.02, 11.36, 8.04], [5.37, 9.32, 9.19], [5.33, 11.75, 10.27], [4.01, 9.77, 11.52], [4.03, 12.19, 12.59], [5.36, 10.17, 13.87], [4.03, 12.19, 15.16], [4.01, 9.77, 16.23], [5.33, 11.75, 17.48], [5.37, 9.32, 18.56], [4.02, 11.36, 19.71], [4.03, 8.93, 20.84], [5.37, 10.94, 21.98], [4.03, 12.97, 23.12], [4.03, 10.54, 24.26], [5.37, 12.56, 25.43], [6.72, 8.11, 2.32], [5.38, 6.09, 3.5], [5.37, 8.51, 4.63], [6.72, 6.49, 5.78], [5.37, 4.47, 6.91], [5.37, 6.9, 8.06], [6.72, 4.87, 9.2], [6.72, 7.28, 10.34], [5.37, 5.29, 11.51], [5.31, 7.79, 12.57], [6.72, 6.15, 13.87], [5.31, 7.79, 15.18], [5.37, 5.29, 16.24], [6.72, 7.28, 17.41], [6.72, 4.86, 18.55], [5.37, 6.9, 19.69], [5.37, 4.47, 20.84], [6.72, 6.49, 21.97], [5.37, 8.51, 23.12], [5.38, 6.09, 24.25], [6.72, 8.11, 25.43], [8.06, 12.56, 2.32], [6.72, 10.54, 3.5], [6.72, 12.97, 4.63], [8.06, 10.95, 5.77], [6.72, 8.92, 6.91], [6.72, 11.35, 8.04], [8.06, 9.32, 9.19], [8.1, 11.75, 10.27], [6.72, 9.67, 11.46], [6.72, 11.97, 12.34], [8.06, 10.17, 13.87], [6.72, 11.97, 15.41], [6.72, 9.67, 16.29], [8.1, 11.75, 17.48], [8.07, 9.32, 18.56], [6.72, 11.35, 19.71], [6.72, 8.92, 20.84], [8.06, 10.94, 21.98], [6.72, 12.97, 23.12], [6.72, 10.54, 24.25], [8.06, 12.56, 25.43], [9.4, 8.11, 2.32], [8.06, 6.09, 3.5], [8.06, 8.51, 4.63], [9.4, 6.49, 5.77], [8.06, 4.47, 6.91], [8.06, 6.9, 8.06], [9.41, 4.88, 9.2], [9.42, 7.32, 10.34], [8.06, 5.29, 11.51], [8.12, 7.79, 12.57], [9.4, 5.74, 13.87], [8.12, 7.79, 15.18], [8.06, 5.29, 16.24], [9.42, 7.32, 17.41], [9.41, 4.88, 18.55], [8.06, 6.9, 19.69], [8.06, 4.47, 20.84], [9.4, 6.49, 21.98], [8.06, 8.51, 23.12], [8.06, 6.09, 24.25], [9.4, 8.11, 25.43], [10.75, 12.56, 2.32], [9.41, 10.54, 3.49], [9.41, 12.97, 4.63], [10.75, 10.95, 5.76], [9.41, 8.93, 6.91], [9.42, 11.36, 8.04], [10.75, 9.35, 9.21], [10.76, 11.78, 10.33], [9.43, 9.77, 11.52], [9.41, 12.19, 12.59], [10.76, 10.16, 13.87], [9.41, 12.19, 15.16], [9.43, 9.77, 16.23], [10.76, 11.78, 17.42], [10.75, 9.34, 18.54], [9.42, 11.36, 19.71], [9.41, 8.93, 20.84], [10.75, 10.95, 21.99], [9.41, 12.97, 23.12], [9.41, 10.54, 24.26], [10.75, 12.56, 25.43], [6.7, 4.23, 13.88]]}, "run_times": ["search for forms and paths on the learned potential PET-MAD, 22 runs (107 to 169 atoms): 2 to 731 s each on 8 vCPUs (AMD EPYC, Intel Xeon).", "search for forms and paths on the learned potential PET-MAD, 2 runs (167 to 169 atoms): 1,127 to 2,713 s each on 16 vCPUs (AMD EPYC).", "r²SCAN relaxations of forms, paths and saddles in the DFT code, 25 runs (167 to 169 atoms): 136 to 4,792 s each on 16 vCPUs (AMD EPYC, Intel Xeon).", "r²SCAN single point, with a search for lower electronic states, in the DFT code, 15 runs (107 to 169 atoms): 44 to 108 s each on one H100.", "PBEsol stresses of the perfect crystal, for its lattice, in the DFT code (1 atoms): 6 s on 16 vCPUs (AMD EPYC).", "PBEsol single point, with a search for lower electronic states, in the DFT code, 13 runs (107 to 169 atoms): 22 to 49 s each on one H100.", "RPBE stresses of the perfect crystal, for its lattice, in the DFT code (1 atoms): 5 s on 16 vCPUs (AMD EPYC).", "RPBE single point, with a search for lower electronic states, in the DFT code, 13 runs (107 to 169 atoms): 24 to 77 s each on one H100.", "r²SCAN single point, with a search for lower electronic states, in the DFT code, 7 runs (167 atoms): 986 to 5,432 s each on 32 vCPUs (AMD EPYC, Intel Xeon).", "PBEsol single point, with a search for lower electronic states, in the DFT code, in which at least one calculation stopped for want of memory: 227 s on 16 vCPUs (Intel Xeon 6975P-C).", "PBEsol single point, with a search for lower electronic states, in the DFT code (168 atoms): 574 s on 32 vCPUs (AMD EPYC).", "RPBE single point, with a search for lower electronic states, in the DFT code, in which at least one calculation stopped for want of memory: 216 s on 16 vCPUs (Intel Xeon 6975P-C).", "RPBE single point, with a search for lower electronic states, in the DFT code (168 atoms): 1,760 s on 32 vCPUs (Intel Xeon).", "r²SCAN relaxations of forms, paths and saddles in the DFT code, 6 runs (107 to 109 atoms): 191 to 1,202 s each on 8 vCPUs (AMD EPYC, Intel Xeon).", "r²SCAN single point, with a search for lower electronic states, in the DFT code (108 atoms): 765 s on 16 vCPUs (Intel Xeon)."]}